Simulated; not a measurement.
{"series": "Adsorption of CoCp(CO)2 on bixbyite In₂O₃(111)", "what_changes": "how the surface is ended", "about": "These values are gathered from the members' own records, and the series may have further members that aren't given here. A pair of members is compared in the methods that have both. The methods disagree on it if two put it in opposite orders, each by more than any stated margin, and it's otherwise too close to tell if one is within that margin. Signs are counted likewise. A percentage is null where the mean size is within the margin. Agreement between methods doesn't show that they're right.", "quantities": [{"quantity": "adsorption energy, in eV", "methods_and_checks": ["Plane-wave PAW DFT, with one adsorbate in a periodic slab's cell. A learned potential proposed the poses, r²SCAN+rVV10 relaxed the best, and the other functionals took its lowest structure, which they relaxed again on metals and left as it was elsewhere, so another form may be lower in them. Each value is for the lowest structure found in which the adsorbate stays whole, counted from the clean slab and the free adsorbate, and is negative for binding. A member that reacted in every start, or in effect in its lowest structure, is missing. Reactions weren't searched for and no barrier was calculated, so a member with no remark on a lower product may be only metastable too. Members can also differ in their cell, as each one's coverage shows, and unlike surfaces in their slab's thickness and in how fully they're ended."], "members": [{"member": "bare bixbyite In₂O₃(111)", "note": "0.6 per nm²; O partly bonded to the surface's In at 2.53 Å; its class is unchecked against measurements", "r²SCAN+rVV10": -1.31, "rev-vdW-DF2": -0.98, "RPBE-D3": -0.95, "HSE06-D3": -1.23, "ωB97M-V": -1.19}, {"member": "fluorinated bixbyite In₂O₃(111), with 3.4 bridging F per nm²", "note": "0.6 per nm²; O partly bonded to the surface's In at 2.58 Å; its class is unchecked against measurements", "r²SCAN+rVV10": -1.21, "rev-vdW-DF2": -0.84, "RPBE-D3": -0.74, "HSE06-D3": -1.08, "ωB97M-V": -1.1}, {"member": "hydroxylated bixbyite In₂O₃(111), with 3.4 bridging OH per nm²", "note": "0.6 per nm²; C bonded to the surface's O at 1.41 Å, with 1 In–O bond of the slab opened; its class is unchecked against measurements", "r²SCAN+rVV10": -1.09, "rev-vdW-DF2": -0.67, "RPBE-D3": -0.47, "HSE06-D3": -1.12, "ωB97M-V": -0.98}], "agreement": {"margin": 0.05, "all methods": {"on_each_member's_sign": {"agree": 3, "disagree": 0}, "on_each_pair's_order": {"agree": 2, "disagree": 0, "too_close_to_tell": 1}}, "rev-vdW-DF2 against r²SCAN+rVV10": {"on_each_member's_sign": {"agree": 3, "disagree": 0}, "on_each_pair's_order": {"agree": 3, "disagree": 0}, "mean_difference": 0.373, "mean_absolute_difference_as_percent_of_the_mean_size": 31.0, "mean_absolute_difference_in_changes_between_members_as_percent_of_their_mean_size": 40.9}, "RPBE-D3 against r²SCAN+rVV10": {"on_each_member's_sign": {"agree": 3, "disagree": 0}, "on_each_pair's_order": {"agree": 3, "disagree": 0}, "mean_difference": 0.483, "mean_absolute_difference_as_percent_of_the_mean_size": 40.2, "mean_absolute_difference_in_changes_between_members_as_percent_of_their_mean_size": 118.2}, "HSE06-D3 against r²SCAN+rVV10": {"on_each_member's_sign": {"agree": 3, "disagree": 0}, "on_each_pair's_order": {"agree": 2, "disagree": 0, "too_close_to_tell": 1}, "mean_difference": 0.06, "mean_absolute_difference_as_percent_of_the_mean_size": 6.6, "mean_absolute_difference_in_changes_between_members_as_percent_of_their_mean_size": 72.7}, "ωB97M-V against r²SCAN+rVV10": {"on_each_member's_sign": {"agree": 3, "disagree": 0}, "on_each_pair's_order": {"agree": 3, "disagree": 0}, "mean_difference": 0.113, "mean_absolute_difference_as_percent_of_the_mean_size": 9.4, "mean_absolute_difference_in_changes_between_members_as_percent_of_their_mean_size": 4.5}}}]}